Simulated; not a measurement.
{"material": "Pm-3n V₃Sb(110) on F-43m SiGe(110)", "family": "metals on semiconductors and insulators", "design": {"substrate": "SiGe", "film": "V3Sb", "fit": 1}, "method": "One abrupt interface between two stoichiometric slabs in vacuum, at 0 K, with the film strained to the substrate. Indices are on the axes of each space group's standard setting. Each crystal was relaxed beforehand in r²SCAN+rVV10 in VASP. The learned potential PET-MAD ranked its faces and endings, and with D3 chose the arrangement, and but for magnetic metals and some other magnets set the film's thinning and inner displacements and each slab's far face, which DFT holds as they are. r²SCAN+rVV10 in our DFT code (PAW, 480 eV, dipole correction) relaxed up to 6 Å on each side of the interface, and the same atoms of each slab alone, for up to three pairs of endings. The values are those of the pair with the highest work of separation less the cost of its two cuts, which is the potential's less what the bare slabs gain in DFT. Band edges are those of the unstrained bulk crystals in HSE06, plus any spin–orbit shift from r²SCAN in VASP, lined up by the atoms' potentials in each slab's middle, and followed to the interface along any field there.", "check_against_measurements": {"summary": "The barriers were compared with published measurements on 249 pairs, whatever face was measured and with a pair's two barriers related by its measured gap, and were 0.45 eV off for electrons and 0.53 for holes (root mean square), with the largest misses on wide gaps. Their differences between two substrates under one metal beat predicting none, though for electrons only narrowly without the gaps of over 5 eV, but those between two metals on one substrate didn't: they were 0.44 eV off against 0.38, though 70% of those measured at 0.2 eV or more had the right sign. The works were compared with those of 62 pairs, mostly from liquid drops on ceramics or glass and then raised by 28% (the median by which the solid metals' calculated surface energies exceed their liquids' measured surface tensions), and were 0.76 J/m² too high on average, most of all on nitrides, SiC and diamond, and their differences were worse than predicting none (1.04 against 0.54 J/m²). The dipole is unchecked. Where two metals' barriers were calculated to differ by 0.65 eV or more, the measured difference was typically a third of that, so a ranking of metals is the calculation's, and may not hold in real contacts. The 25 electron barriers that were calculated at 0.6 eV or less, with 1.5 eV or more for holes, were 0.5 eV too low on average. About a fifth of the library was added after this comparison: most of its magnets, ordered alloys and semimetals, every crystal of over 24 atoms, and those with Pr, Nd or a noble gas. Eleven electron barriers with those metals, seven of them Cr's, were then 0.77 eV off, or 0.43 without Cr on BN, which was 2.2 eV too low. Three more were stopped unfinished.", "properties": {"electron barrier": {"bar": "missed, with an error in a change of substrate of 0.63 eV, against a bar of 0.40 and 1.31 for predicting no change", "least_change_taken_as_resolved": "0.65 eV"}, "hole barrier": {"bar": "missed, with an error in a change of substrate of 0.80 eV, against a bar of 0.40 and 1.71 for predicting no change", "least_change_taken_as_resolved": "0.8 eV"}}, "failed": {"a barrier's change between two metals on one substrate": "an error of 0.44 eV, against a bar of 0.40 and 0.38 for predicting no change", "work of separation": "an error in a change of 1.04 J/m², against a bar of 0.45 and 0.54 for predicting no change"}}, "known_limit": "Against measurements of liquid metals on crystals with a gap, this method's works of separation did worse than predicting no change. They are those of ideal, clean faces, and can be many times the measured ones, above all on diamond, SiC and nitrides. Our DFT code often warns that a k-mesh, which is shifted off Γ, lacks the crystal's symmetry. For 107 bulk crystals with that warning, the HSE06 gaps were within 0.1 eV of VASP's. Its effect on the slabs is untested.", "warnings": ["Nothing tests how far the two crystals would react in time, or whether this interface could be grown. Other faces, endings or oxygen contents can give very different values."], "caution": "Some of these results are doubtful; see the notes after them.", "substrate": {"formula": "SiGe", "space_group": "F-43m", "lattice_lengths_A": [5.53, 5.53, 5.53], "face": "(110)", "cells_in_the_ending": 1, "outer_planes_before_relaxing": "SiGe, SiGe at 2.0 Å", "on_the_relaxed_bare_face": "each element's outermost atom lies at a depth of 0.0 Å for Ge and 0.8 Å for Si", "hse06_gap_eV": 1.01, "r2scan_rvv10_gap_without_spin_orbit_coupling_eV": 0.72, "spin_orbit_coupling_included": true, "bare_ionisation_energy_eV": 5.17, "bare_electron_affinity_eV": 4.16}, "film": {"formula": "V3Sb", "space_group": "Pm-3n", "lattice_lengths_A": [4.899, 4.899, 4.899], "face": "(110)", "cells_in_the_ending": 1, "outer_planes_before_relaxing": "V₂, V₂ at 0.9 Å, V₂ at 1.7 Å, Sb₂ at 2.6 Å", "on_the_relaxed_bare_face": "each element's outermost atom lies at a depth of 0.0 Å for V and 2.6 Å for Sb", "note": "The lattice lengths are the unstrained crystal's, and the bare levels the strained film's.", "bare_work_function_eV": 3.85}, "fit": "2 cells of V₃Sb(110) on 3 of SiGe(110), with [1-10] along [1-1-2], in 64.9 Å² and 142 atoms; the film is strained by −2.2% and −2.2% in the plane and +1.7% along its normal", "values": {"electron_barrier_eV": 0.84, "hole_barrier_eV": 0.17, "work_of_separation_J_per_m2": 4.81, "shortest_distance_across_A": 2.39, "interface_dipole_eV": -1.15}, "standard_errors": {"electron_barrier_eV": 0.2, "hole_barrier_eV": 0.2, "interface_dipole_eV": 0.2}, "definitions": {"electron_barrier_eV": "The substrate's conduction edge less the Fermi level.", "hole_barrier_eV": "The Fermi level less the substrate's valence edge.", "work_of_separation_J_per_m2": "The energy to part the interface into two relaxed slabs, with the film still strained.", "shortest_distance_across_A": "The shortest distance between an atom of the substrate and one of the film.", "interface_dipole_eV": "How far joining raises the film's levels against the substrate's, from where a common vacuum level puts them.", "standard_errors": "Rough allowances for tied endings, a field in a slab, charge in r²SCAN's bands or a semimetal's gap on the k-mesh. They aren't statistical, and leave out the method's own error."}, "search": ["the learned potential PET-MAD, with D3's dispersion, relaxed 32 placings of 3 pairs of endings, and has a work of separation of 5.22 J/m² for this one", "SiGe ends, before relaxing and in one cell of its face, in SiGe, SiGe at 2.0 Å", "V₃Sb ends, before relaxing and in one cell of its face, in V₂, V₂ at 0.9 Å, V₂ at 1.7 Å, Sb₂ at 2.6 Å", "the far face of SiGe, away from the interface, is capped with hydrogen, which the count of atoms includes"], "other_endings": [], "bonding": "shortest distance across 2.39 Å (V–Si, the film's atom first); contacts within 1.17 times their covalent radii and 0.7 Å of both atoms' shortest: V–Si 29.3 per nm² at 2.39–2.63 Å, V–Ge 21.6 per nm² at 2.41–2.91 Å", "structure": {"cell_A": [[3.911, 5.53, 0.0], [-7.821, 5.53, 0.0], [0.0, 0.0, 50.4]], "symbols": "Ge Si Ge Si Ge Si Ge Si Ge Si Ge Si Ge Si Ge Si Ge Si Ge Si Ge Si Ge Si H H Ge Si Ge Si Ge Si Ge Si Ge Si Ge Si Ge Si Ge Si Ge Si Ge Si Ge Si Ge Si H H Ge Si Ge Si Ge Si Ge Si Ge Si Ge Si Ge Si Ge Si Ge Si Ge Si Ge Si Ge Si H H Sb Sb V V V V V V Sb Sb V V V V V V Sb Sb V V V V V V Sb Sb V V V V V V Sb Sb V V V V V V Sb Sb V V V V V V Sb Sb V V V V V V Sb Sb V V V V V V", "substrate_atoms": 78, "positions_from_the_learned_potential_A": [[-1.95, 8.28, 8.1], [0.01, 6.93, 8.09], [-3.9, 5.53, 10.02], [-5.86, 4.15, 10.02], [-1.95, 8.3, 11.98], [-3.91, 6.91, 11.97], [-3.91, 5.53, 13.93], [-1.96, 9.68, 13.93], [-1.96, 8.3, 15.89], [-3.91, 6.91, 15.89], [-3.91, 11.06, 17.84], [-1.96, 9.68, 17.84], [-1.96, 8.3, 19.8], [-3.91, 6.91, 19.8], [-3.91, 5.53, 21.75], [-1.96, 9.68, 21.75], [-1.96, 8.3, 23.71], [-3.91, 6.91, 23.71], [-3.91, 5.51, 25.69], [-1.98, 9.68, 25.7], [-2.01, 8.46, 27.77], [-3.83, 6.86, 27.69], [-3.23, 5.56, 29.68], [-3.15, 9.72, 29.87], [-1.95, 9.17, 6.85], [0.01, 6.05, 6.88], [-5.86, 8.28, 8.1], [-3.9, 6.93, 8.09], [-7.81, 5.53, 10.02], [1.96, 4.15, 10.02], [-5.86, 8.3, 11.98], [0.0, 1.38, 11.97], [0.0, 0.0, 13.93], [1.96, 4.15, 13.93], [1.96, 2.77, 15.89], [0.0, 1.38, 15.89], [-0.0, 5.53, 17.84], [1.96, 4.15, 17.84], [-5.87, 8.3, 19.8], [-0.0, 1.38, 19.8], [0.0, 0.0, 21.75], [1.96, 4.15, 21.75], [-5.87, 8.3, 23.71], [-0.0, 1.38, 23.71], [-0.01, 0.01, 25.72], [1.95, 4.16, 25.59], [-5.86, 8.18, 27.42], [-0.04, 1.27, 27.83], [2.19, 4.52, 28.94], [0.7, 2.75, 29.94], [1.96, 3.64, 6.85], [-3.9, 6.05, 6.88], [-1.95, 2.75, 8.1], [0.01, 1.4, 8.09], [0.01, 5.53, 10.02], [-1.95, 4.15, 10.02], [-1.95, 2.77, 11.98], [0.0, 6.91, 11.97], [-0.0, 5.53, 13.93], [-1.96, 4.15, 13.93], [-1.96, 2.77, 15.89], [-0.0, 6.91, 15.89], [-3.91, 5.53, 17.84], [-1.96, 4.15, 17.84], [-1.96, 2.77, 19.8], [0.0, 6.91, 19.8], [-0.0, 5.53, 21.75], [-1.96, 4.15, 21.75], [-1.96, 2.77, 23.71], [0.0, 6.91, 23.71], [-0.02, 5.54, 25.61], [-1.95, 4.14, 25.69], [-1.9, 2.8, 27.74], [-0.08, 7.04, 27.48], [-0.56, 5.19, 28.91], [0.76, 7.11, 29.88], [-1.95, 3.64, 6.85], [0.01, 0.52, 6.88], [0.75, 6.98, 43.55], [-3.19, 5.56, 43.55], [-1.68, 7.71, 42.59], [-0.78, 4.84, 42.59], [-3.18, 3.51, 41.71], [-5.14, 4.89, 41.71], [-2.68, 6.3, 40.94], [0.22, 6.25, 40.94], [-1.22, 4.2, 39.99], [-1.23, 8.35, 39.98], [-3.67, 4.9, 39.1], [-2.69, 2.12, 39.1], [-1.23, 6.27, 38.25], [-3.18, 7.66, 38.25], [-4.65, 3.5, 37.4], [-1.71, 3.52, 37.4], [0.73, 6.97, 36.49], [-3.18, 5.58, 36.49], [-1.71, 7.67, 35.6], [-0.74, 4.88, 35.59], [-3.17, 3.51, 34.74], [-5.13, 4.88, 34.76], [-2.69, 6.26, 33.89], [0.25, 6.28, 33.89], [-1.22, 4.21, 32.96], [-1.21, 8.35, 33.0], [-3.69, 4.89, 32.07], [-2.67, 2.13, 32.13], [-1.22, 6.3, 31.25], [-3.18, 7.63, 31.32], [-4.75, 3.47, 30.31], [-1.71, 3.53, 30.31], [-3.17, 9.75, 43.55], [0.72, 2.8, 43.55], [2.24, 4.94, 42.59], [-4.69, 7.61, 42.59], [-7.09, 6.27, 41.71], [-1.22, 2.13, 41.71], [1.23, 3.54, 40.94], [-3.69, 9.02, 40.94], [-5.13, 6.97, 39.99], [2.68, 5.58, 39.98], [0.24, 2.13, 39.1], [-6.61, 4.89, 39.1], [-5.14, 9.04, 38.25], [0.73, 4.89, 38.25], [-0.74, 0.74, 37.4], [-5.62, 6.28, 37.4], [-3.18, 9.73, 36.49], [0.73, 2.82, 36.49], [2.2, 4.9, 35.6], [-4.65, 7.65, 35.62], [-7.1, 6.27, 34.75], [-1.23, 2.13, 34.73], [1.21, 3.5, 33.91], [-3.66, 9.03, 33.91], [-5.14, 6.96, 33.04], [2.68, 5.56, 32.99], [0.23, 2.1, 32.17], [-6.57, 4.92, 32.12], [-5.11, 9.0, 31.3], [0.75, 4.91, 31.2], [-0.66, 0.7, 30.3], [-5.64, 6.28, 30.4]], "relaxed_positions_A": [[-1.95, 8.28, 8.1], [0.01, 6.93, 8.09], [-3.9, 5.53, 10.02], [-5.86, 4.15, 10.02], [-1.95, 8.3, 11.98], [-3.91, 6.91, 11.97], [-3.91, 5.53, 13.93], [-1.96, 9.68, 13.93], [-1.96, 8.3, 15.89], [-3.91, 6.91, 15.89], [-3.91, 11.06, 17.84], [-1.96, 9.68, 17.84], [-1.96, 8.3, 19.8], [-3.91, 6.91, 19.8], [-3.91, 5.53, 21.75], [-1.96, 9.68, 21.75], [-1.96, 8.3, 23.71], [-3.91, 6.91, 23.71], [-3.92, 5.55, 25.69], [-1.96, 9.68, 25.71], [-1.99, 8.45, 27.8], [-3.84, 6.89, 27.71], [-3.29, 5.61, 29.75], [-3.1, 9.69, 29.9], [-1.95, 9.17, 6.85], [0.01, 6.05, 6.88], [-5.86, 8.28, 8.1], [-3.9, 6.93, 8.09], [-7.81, 5.53, 10.02], [1.96, 4.15, 10.02], [-5.86, 8.3, 11.98], [0.0, 1.38, 11.97], [0.0, 0.0, 13.93], [1.96, 4.15, 13.93], [1.96, 2.77, 15.89], [0.0, 1.38, 15.89], [0.0, 5.53, 17.84], [1.96, 4.15, 17.84], [-5.87, 8.3, 19.8], [0.0, 1.38, 19.8], [0.0, 0.0, 21.75], [1.96, 4.15, 21.75], [-5.87, 8.3, 23.71], [0.0, 1.38, 23.71], [0.03, 0.03, 25.72], [1.98, 4.17, 25.58], [-5.89, 8.18, 27.42], [-0.09, 1.31, 27.81], [2.21, 4.56, 28.99], [0.7, 2.77, 29.99], [1.96, 3.64, 6.85], [-3.9, 6.05, 6.88], [-1.95, 2.75, 8.1], [0.01, 1.4, 8.09], [0.01, 5.53, 10.02], [-1.95, 4.15, 10.02], [-1.95, 2.77, 11.98], [0.0, 6.91, 11.97], [0.0, 5.53, 13.93], [-1.96, 4.15, 13.93], [-1.96, 2.77, 15.89], [0.0, 6.91, 15.89], [-3.91, 5.53, 17.84], [-1.96, 4.15, 17.84], [-1.96, 2.77, 19.8], [0.0, 6.91, 19.8], [0.0, 5.53, 21.75], [-1.96, 4.15, 21.75], [-1.96, 2.77, 23.71], [0.0, 6.91, 23.71], [-0.02, 5.48, 25.57], [-2.0, 4.13, 25.67], [-1.97, 2.78, 27.71], [-0.09, 6.96, 27.43], [-0.62, 5.2, 28.99], [0.79, 7.06, 29.94], [-1.95, 3.64, 6.85], [0.01, 0.52, 6.88], [0.76, 6.99, 43.66], [-3.18, 5.57, 43.66], [-1.66, 7.72, 42.7], [-0.76, 4.85, 42.7], [-3.16, 3.52, 41.82], [-5.12, 4.9, 41.82], [-2.66, 6.31, 41.05], [0.24, 6.26, 41.05], [-1.21, 4.21, 40.09], [-1.21, 8.35, 40.09], [-3.65, 4.9, 39.21], [-2.68, 2.13, 39.21], [-1.21, 6.28, 38.36], [-3.16, 7.66, 38.36], [-4.63, 3.51, 37.5], [-1.69, 3.52, 37.5], [0.75, 6.97, 36.6], [-3.16, 5.59, 36.6], [-1.7, 7.66, 35.69], [-0.72, 4.9, 35.67], [-3.15, 3.52, 34.83], [-5.12, 4.9, 34.84], [-2.67, 6.27, 33.97], [0.27, 6.27, 33.98], [-1.21, 4.22, 33.03], [-1.19, 8.35, 33.1], [-3.7, 4.89, 32.12], [-2.65, 2.15, 32.2], [-1.2, 6.32, 31.32], [-3.16, 7.66, 31.4], [-4.68, 3.42, 30.4], [-1.74, 3.51, 30.29], [-3.15, 9.75, 43.66], [0.73, 2.81, 43.66], [2.25, 4.95, 42.7], [-4.67, 7.61, 42.7], [-7.07, 6.28, 41.82], [-1.21, 2.13, 41.82], [1.25, 3.54, 41.05], [-3.67, 9.02, 41.05], [-5.12, 6.98, 40.09], [2.7, 5.59, 40.09], [0.26, 2.14, 39.21], [-6.59, 4.89, 39.21], [-5.12, 9.05, 38.36], [0.75, 4.9, 38.36], [-0.72, 0.74, 37.5], [-5.6, 6.29, 37.5], [-3.16, 9.74, 36.6], [0.75, 2.82, 36.6], [2.21, 4.9, 35.68], [-4.62, 7.67, 35.7], [-7.08, 6.28, 34.83], [-1.21, 2.14, 34.81], [1.23, 3.53, 33.98], [-3.65, 9.05, 33.99], [-5.12, 6.98, 33.12], [2.7, 5.57, 33.04], [0.25, 2.1, 32.23], [-6.54, 4.93, 32.17], [-5.11, 9.0, 31.32], [0.76, 4.91, 31.29], [-0.63, 0.75, 30.3], [-5.68, 6.33, 30.49]], "largest_force_eV_per_A": 0.035}, "notes_on_the_results": {"warnings": ["Alone, the slab of SiGe has states deep in its gap, as a face that isn't fully reconstructed does. Its bare levels, the dipole and the work may therefore be far from a real surface's, and so may the line-up where the crystals hardly bond.", "The Fermi level has reached r²SCAN's own valence band, whose carriers hold it back, so the barriers are less sure. The edges are read just behind the relaxed atoms.", "The joined cell has rearranged, moving an atom of Si in SiGe by 2.9 Å, and another search could end elsewhere.", "The crystals have begun to react or mix, and the values include that. These atoms have lost at least half of their shortest bonds to their own crystal, and are bonded to the other: 1 Ge of SiGe (from Si to V)."]}, "run_times": ["structure search with the learned potential PET-MAD and D3 (142 atoms): 391 s on 16 vCPUs (AMD EPYC).", "r²SCAN+rVV10 potentials and edges of a bulk crystal in our DFT code (2 atoms): 3 s on 16 vCPUs (AMD EPYC).", "HSE06 band edges of a bulk crystal in our DFT code (2 atoms): 4 s on 16 vCPUs (AMD EPYC).", "r²SCAN+rVV10 relaxation of a slab in our DFT code, 3 runs (64 to 142 atoms): 86 to 392 s each on 16 vCPUs (AMD EPYC, Intel Xeon).", "r²SCAN+rVV10 single point of a slab in our DFT code (142 atoms): 209 s on 60 vCPUs (Intel Xeon).", "r²SCAN+rVV10 single point of a slab in our DFT code, 2 runs (64 to 78 atoms): 81 to 124 s each on 16 vCPUs (AMD EPYC, Intel Xeon)."]}